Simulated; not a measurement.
{"material": "P4₂/mnm GeO₂(101) on Pnnm RuAs₂(010)", "family": "junctions of semiconductors and insulators", "design": {"substrate": "RuAs2", "film": "GeO2", "fit": 1}, "method": "One abrupt interface between two stoichiometric slabs in vacuum, at 0 K, with the film strained to the substrate. Indices are on the axes of each space group's standard setting. Each crystal was relaxed beforehand in r²SCAN+rVV10 in VASP. The learned potential PET-MAD ranked its faces and endings, and with D3 chose the arrangement, and but for magnetic metals and some other magnets set the film's thinning and inner displacements and each slab's far face, which DFT holds as they are. r²SCAN+rVV10 in our DFT code (PAW, 480 eV, dipole correction) relaxed up to 6 Å on each side of the interface, and the same atoms of each slab alone, for up to three pairs of endings. The values are those of the pair with the highest work of separation less the cost of its two cuts, which is the potential's less what the bare slabs gain in DFT. Band edges are those of the unstrained bulk crystals in HSE06, plus any spin–orbit shift from r²SCAN in VASP, lined up by the atoms' potentials in each slab's middle, and followed to the interface along any field there.", "check_against_measurements": {"summary": "The valence offsets were compared with published measurements on 103 pairs, whatever face was measured, and the conduction offsets on 40, many of them derived from measured gaps. They were 0.91 and 0.93 eV off (root mean square). Half of the valence offsets were within 0.38 eV, but 19 missed by over 1 eV, and the worst by 3.9 eV. Sorted afterwards, those with a face that is said to be made neutral by a partly filled plane, or with a warning of a field, did no better than predicting no change, and those with a gap of over 6 eV were about 1.2 eV off. The work and the dipole are unchecked. About a fifth of the library was added after this comparison: most of its magnets, ordered alloys and semimetals, every crystal of over 24 atoms, and those with Pr, Nd or a noble gas.", "properties": {"valence offset": {"bar": "missed, with a mean error in a change of 0.92 eV, against a bar of 0.35 and 1.76 for predicting no change", "least_change_taken_as_resolved": "0.95 eV"}, "conduction offset": {"bar": "missed, with a mean error in a change of 0.70 eV, against a bar of 0.35 and 1.42 for predicting no change", "least_change_taken_as_resolved": "0.95 eV"}}}, "warnings": ["Nothing tests how far the two crystals would react in time, or whether this interface could be grown. Other faces, endings or oxygen contents can give very different values."], "caution": "Some of these results are doubtful; see the notes after them.", "substrate": {"formula": "RuAs2", "space_group": "Pnnm", "lattice_lengths_A": [5.427, 6.193, 2.992], "face": "(010)", "cells_in_the_ending": 1, "outer_planes_before_relaxing": "As, Ru at 0.8 Å, As at 1.7 Å", "on_the_relaxed_bare_face": "each element's outermost atom lies at a depth of 0.0 Å for As and 1.0 Å for Ru", "hse06_gap_eV": 1.0, "r2scan_rvv10_gap_without_spin_orbit_coupling_eV": 0.62, "spin_orbit_coupling_included": true, "bare_ionisation_energy_eV": 5.88, "bare_electron_affinity_eV": 4.89}, "film": {"formula": "GeO2", "space_group": "P4_2/mnm", "lattice_lengths_A": [4.4, 4.4, 2.875], "face": "(101)", "cells_in_the_ending": 1, "outer_planes_before_relaxing": "O₂, Ge₂ at 0.7 Å, O₂ at 1.5 Å, O₂ at 2.4 Å", "on_the_relaxed_bare_face": "each element's outermost atom lies at a depth of 0.0 Å for O and 0.9 Å for Ge", "note": "The lattice lengths are the unstrained crystal's, and the bare levels the strained film's.", "hse06_gap_eV": 3.75, "r2scan_rvv10_gap_without_spin_orbit_coupling_eV": 2.51, "spin_orbit_coupling_included": true, "bare_ionisation_energy_eV": 8.48, "bare_electron_affinity_eV": 4.73}, "fit": "2 cells of GeO₂(101) on 3 of RuAs₂(010), with [10-1] along [100], in 48.7 Å² and 168 atoms; the film is strained by +3.3% and +2.0% in the plane and −1.6% along its normal", "values": {"valence_offset_eV": -2.56, "conduction_offset_eV": 0.19, "work_of_separation_J_per_m2": 1.04, "shortest_distance_across_A": 1.84, "interface_dipole_eV": 0.04, "alignment": "straddling (type I), with the lower conduction edge in RuAs₂ and the higher valence edge in RuAs₂"}, "standard_errors": {}, "definitions": {"valence_offset_eV": "The film's valence edge less the substrate's.", "conduction_offset_eV": "The film's conduction edge less the substrate's.", "work_of_separation_J_per_m2": "The energy to part the interface into two relaxed slabs, with the film still strained.", "shortest_distance_across_A": "The shortest distance between an atom of the substrate and one of the film.", "interface_dipole_eV": "How far joining raises the film's levels against the substrate's, from where a common vacuum level puts them."}, "search": ["the learned potential PET-MAD, with D3's dispersion, relaxed 32 placings, and has a work of separation of 1.25 J/m² for this one", "RuAs₂ ends, before relaxing and in one cell of its face, in As, Ru at 0.8 Å, As at 1.7 Å", "GeO₂ ends, before relaxing and in one cell of its face, in O₂, Ge₂ at 0.7 Å, O₂ at 1.5 Å, O₂ at 2.4 Å"], "other_endings": [], "bonding": "shortest distance across 1.84 Å (O–As, the film's atom first); contacts within 1.17 times their covalent radii and 0.7 Å of both atoms' shortest: O–As 4.1 per nm² at 1.84–1.89 Å, O–Ru 2.1 per nm² at 2.04 Å, Ge–As 2.1 per nm² at 2.57 Å, Ge–Ru 2.1 per nm² at 2.99 Å", "structure": {"cell_A": [[0.0, 5.427, 0.0], [-8.975, 0.0, 0.0], [0.0, 0.0, 57.6]], "symbols": "As Ru As As Ru As As Ru As As Ru As As Ru As As Ru As As Ru As As Ru As As Ru As As Ru As As Ru As As Ru As As Ru As As Ru As As Ru As As Ru As As Ru As As Ru As As Ru As As Ru As As Ru As As Ru As As Ru As As Ru As O O Ge Ge O O O O Ge Ge O O O O Ge Ge O O O O Ge Ge O O O O Ge Ge O O O O Ge Ge O O O O Ge Ge O O O O Ge Ge O O O O Ge Ge O O O O Ge Ge O O O O Ge Ge O O O O Ge Ge O O O O Ge Ge O O O O Ge Ge O O O O Ge Ge O O O O Ge Ge O O", "substrate_atoms": 72, "positions_from_the_learned_potential_A": [[-5.98, 4.52, 7.23], [-4.49, 2.79, 8.17], [-5.98, 0.96, 8.88], [-4.48, 3.65, 10.35], [-5.98, 0.01, 11.17], [-4.48, 1.77, 12.0], [-5.98, 4.5, 13.43], [-4.49, 2.71, 14.25], [-5.98, 0.93, 15.08], [-4.49, 3.64, 16.52], [-5.98, 0.0, 17.35], [-4.49, 1.79, 18.18], [-5.98, 4.5, 19.62], [-4.49, 2.71, 20.45], [-5.98, 0.93, 21.27], [-4.49, 3.64, 22.72], [-5.98, 0.0, 23.54], [-4.49, 1.79, 24.37], [-5.98, 4.49, 25.78], [-4.49, 2.71, 26.64], [-6.0, 0.93, 27.42], [-4.48, 3.76, 28.79], [-5.95, 0.05, 29.67], [-4.4, 1.76, 30.33], [-2.99, 4.52, 7.23], [-1.5, 2.79, 8.17], [-2.98, 0.96, 8.88], [-1.49, 3.65, 10.35], [-2.99, 0.01, 11.17], [-1.49, 1.77, 12.0], [-2.99, 4.5, 13.43], [-1.5, 2.71, 14.25], [-2.99, 0.93, 15.08], [-1.5, 3.64, 16.52], [-2.99, 0.0, 17.35], [-1.5, 1.79, 18.18], [-2.99, 4.5, 19.62], [-1.5, 2.71, 20.45], [-2.99, 0.93, 21.27], [-1.5, 3.64, 22.72], [-2.99, 0.0, 23.54], [-1.5, 1.79, 24.37], [-2.98, 4.49, 25.79], [-1.48, 2.71, 26.64], [-2.97, 0.9, 27.45], [-1.46, 3.65, 28.9], [-2.96, 5.4, 29.64], [-1.59, 1.85, 30.52], [-8.97, 4.52, 7.23], [-7.48, 2.79, 8.17], [-8.97, 0.96, 8.88], [-7.47, 3.65, 10.35], [-8.97, 0.01, 11.17], [-7.47, 1.77, 12.0], [0.0, 4.5, 13.43], [-7.48, 2.71, 14.25], [0.0, 0.93, 15.08], [-7.48, 3.64, 16.52], [0.0, 0.0, 17.35], [-7.48, 1.79, 18.18], [0.0, 4.5, 19.62], [-7.48, 2.71, 20.45], [0.0, 0.93, 21.27], [-7.48, 3.64, 22.72], [0.0, 0.0, 23.54], [-7.48, 1.79, 24.37], [-0.01, 4.5, 25.81], [-7.5, 2.74, 26.62], [-0.01, 0.93, 27.49], [-7.53, 3.79, 28.82], [-0.05, 0.11, 29.8], [-7.47, 1.84, 30.2], [-1.7, 1.08, 50.37], [-0.93, 3.79, 50.37], [-0.75, 5.29, 49.48], [-1.9, 2.57, 49.48], [-3.18, 3.58, 48.79], [-3.94, 0.87, 48.79], [-1.42, 2.26, 47.77], [-1.22, 4.97, 47.77], [-0.14, 0.98, 47.08], [-2.49, 3.69, 47.08], [-3.36, 5.21, 46.34], [-3.77, 2.49, 46.34], [-1.58, 3.79, 45.44], [-1.06, 1.07, 45.44], [-0.2, 2.58, 44.71], [-2.44, 5.3, 44.71], [-3.28, 1.43, 44.0], [-3.85, 4.14, 44.0], [-1.6, 5.36, 43.05], [-1.04, 2.65, 43.05], [-0.2, 4.21, 42.34], [-2.44, 1.49, 42.34], [-3.28, 3.05, 41.63], [-3.85, 0.34, 41.63], [-1.6, 1.56, 40.68], [-1.04, 4.27, 40.68], [-0.2, 0.4, 39.97], [-2.44, 3.12, 39.97], [-3.28, 4.68, 39.26], [-3.85, 1.96, 39.26], [-1.6, 3.18, 38.31], [-1.04, 0.47, 38.31], [-0.2, 2.03, 37.6], [-2.44, 4.74, 37.6], [-3.29, 0.85, 36.85], [-3.8, 3.57, 36.9], [-1.59, 4.8, 35.9], [-1.07, 2.09, 35.92], [-0.23, 3.64, 35.22], [-2.45, 0.94, 35.19], [-3.27, 2.51, 34.47], [-3.83, 5.2, 34.45], [-1.63, 0.98, 33.49], [-1.04, 3.64, 33.49], [-0.36, 5.23, 32.73], [-2.5, 2.69, 32.76], [-3.19, 4.25, 31.96], [-4.15, 1.58, 32.16], [-6.19, 1.08, 50.37], [-5.42, 3.79, 50.37], [-5.23, 5.29, 49.48], [-6.38, 2.57, 49.48], [-7.67, 3.58, 48.79], [-8.43, 0.87, 48.79], [-5.91, 2.26, 47.77], [-5.7, 4.97, 47.77], [-4.63, 0.98, 47.08], [-6.98, 3.69, 47.08], [-7.85, 5.21, 46.34], [-8.25, 2.49, 46.34], [-6.07, 3.79, 45.44], [-5.55, 1.07, 45.44], [-4.69, 2.58, 44.71], [-6.93, 5.3, 44.71], [-7.77, 1.43, 44.0], [-8.33, 4.14, 44.0], [-6.09, 5.36, 43.05], [-5.52, 2.65, 43.05], [-4.69, 4.21, 42.34], [-6.93, 1.49, 42.34], [-7.77, 3.05, 41.63], [-8.33, 0.34, 41.63], [-6.09, 1.56, 40.68], [-5.52, 4.27, 40.68], [-4.69, 0.4, 39.97], [-6.93, 3.12, 39.97], [-7.77, 4.68, 39.26], [-8.33, 1.96, 39.26], [-6.09, 3.18, 38.31], [-5.52, 0.47, 38.31], [-4.69, 2.03, 37.6], [-6.93, 4.74, 37.6], [-7.81, 0.82, 36.86], [-8.32, 3.56, 36.86], [-6.07, 4.78, 35.95], [-5.52, 2.09, 35.94], [-4.61, 3.66, 35.29], [-6.96, 0.83, 35.26], [-7.83, 2.39, 34.55], [-8.29, 5.08, 34.39], [-6.1, 0.92, 33.63], [-5.47, 3.67, 33.66], [-4.62, 5.19, 32.73], [-6.69, 2.54, 33.19], [-5.84, 4.78, 31.55], [-7.7, 2.63, 31.81]], "relaxed_positions_A": [[-5.98, 4.52, 7.23], [-4.49, 2.79, 8.17], [-5.98, 0.96, 8.88], [-4.48, 3.65, 10.35], [-5.98, 0.01, 11.17], [-4.48, 1.77, 12.0], [-5.98, 4.5, 13.43], [-4.49, 2.71, 14.25], [-5.98, 0.93, 15.08], [-4.49, 3.64, 16.52], [-5.98, 0.0, 17.35], [-4.49, 1.79, 18.18], [-5.98, 4.5, 19.62], [-4.49, 2.71, 20.45], [-5.98, 0.93, 21.27], [-4.49, 3.64, 22.72], [-5.98, 0.0, 23.54], [-4.49, 1.79, 24.37], [-5.99, 4.49, 25.79], [-4.48, 2.7, 26.64], [-5.98, 0.92, 27.43], [-4.48, 3.76, 28.8], [-5.81, 0.06, 29.66], [-4.41, 1.79, 30.36], [-2.99, 4.52, 7.23], [-1.5, 2.79, 8.17], [-2.98, 0.96, 8.88], [-1.49, 3.65, 10.35], [-2.99, 0.01, 11.17], [-1.49, 1.77, 12.0], [-2.99, 4.5, 13.43], [-1.5, 2.71, 14.25], [-2.99, 0.93, 15.08], [-1.5, 3.64, 16.52], [-2.99, 0.0, 17.35], [-1.5, 1.79, 18.18], [-2.99, 4.5, 19.62], [-1.5, 2.71, 20.45], [-2.99, 0.93, 21.27], [-1.5, 3.64, 22.72], [-2.99, 0.0, 23.54], [-1.5, 1.79, 24.37], [-2.98, 4.47, 25.79], [-1.49, 2.71, 26.64], [-2.97, 0.91, 27.42], [-1.49, 3.68, 28.89], [-2.97, 5.46, 29.61], [-1.61, 1.89, 30.51], [-8.97, 4.52, 7.23], [-7.48, 2.79, 8.17], [-8.97, 0.96, 8.88], [-7.47, 3.65, 10.35], [-8.97, 0.01, 11.17], [-7.47, 1.77, 12.0], [0.0, 4.5, 13.43], [-7.48, 2.71, 14.25], [0.0, 0.93, 15.08], [-7.48, 3.64, 16.52], [0.0, 0.0, 17.35], [-7.48, 1.79, 18.18], [0.0, 4.5, 19.62], [-7.48, 2.71, 20.45], [0.0, 0.93, 21.27], [-7.48, 3.64, 22.72], [0.0, 0.0, 23.54], [-7.48, 1.79, 24.37], [-0.0, 4.49, 25.81], [-7.49, 2.72, 26.64], [-0.03, 0.92, 27.49], [-7.51, 3.81, 28.87], [-0.2, 0.1, 29.78], [-7.49, 1.77, 30.17], [-1.71, 1.04, 50.39], [-0.94, 3.76, 50.39], [-0.75, 5.25, 49.5], [-1.9, 2.54, 49.5], [-3.19, 3.55, 48.81], [-3.95, 0.83, 48.81], [-1.43, 2.22, 47.79], [-1.22, 4.93, 47.79], [-0.15, 0.94, 47.1], [-2.5, 3.66, 47.1], [-3.37, 5.17, 46.36], [-3.77, 2.46, 46.36], [-1.59, 3.75, 45.46], [-1.07, 1.03, 45.46], [-0.2, 2.55, 44.73], [-2.45, 5.26, 44.73], [-3.29, 1.39, 44.02], [-3.85, 4.11, 44.02], [-1.61, 5.32, 43.07], [-1.04, 2.61, 43.07], [-0.2, 4.17, 42.36], [-2.45, 1.46, 42.36], [-3.29, 3.02, 41.65], [-3.85, 0.3, 41.65], [-1.61, 1.52, 40.7], [-1.04, 4.23, 40.7], [-0.2, 0.37, 39.99], [-2.45, 3.08, 39.99], [-3.29, 4.64, 39.28], [-3.85, 1.93, 39.28], [-1.61, 3.14, 38.33], [-1.04, 0.43, 38.33], [-0.2, 1.99, 37.62], [-2.45, 4.71, 37.62], [-3.29, 0.82, 36.89], [-3.81, 3.55, 36.94], [-1.6, 4.77, 35.94], [-1.06, 2.05, 35.96], [-0.23, 3.6, 35.24], [-2.46, 0.9, 35.21], [-3.27, 2.48, 34.52], [-3.85, 5.17, 34.51], [-1.63, 0.95, 33.55], [-1.03, 3.61, 33.54], [-0.38, 5.2, 32.75], [-2.49, 2.64, 32.8], [-3.19, 4.2, 32.09], [-4.12, 1.54, 32.21], [-6.2, 1.04, 50.39], [-5.43, 3.76, 50.39], [-5.24, 5.25, 49.5], [-6.39, 2.54, 49.5], [-7.68, 3.55, 48.81], [-8.44, 0.83, 48.81], [-5.91, 2.22, 47.79], [-5.71, 4.93, 47.79], [-4.64, 0.94, 47.1], [-6.99, 3.66, 47.1], [-7.85, 5.17, 46.36], [-8.26, 2.46, 46.36], [-6.07, 3.75, 45.46], [-5.55, 1.03, 45.46], [-4.69, 2.55, 44.73], [-6.94, 5.26, 44.73], [-7.77, 1.39, 44.02], [-8.34, 4.11, 44.02], [-6.1, 5.32, 43.07], [-5.53, 2.61, 43.07], [-4.69, 4.17, 42.36], [-6.94, 1.46, 42.36], [-7.77, 3.02, 41.65], [-8.34, 0.3, 41.65], [-6.1, 1.52, 40.7], [-5.53, 4.23, 40.7], [-4.69, 0.37, 39.99], [-6.94, 3.08, 39.99], [-7.77, 4.64, 39.28], [-8.34, 1.93, 39.28], [-6.1, 3.14, 38.33], [-5.53, 0.43, 38.33], [-4.69, 1.99, 37.62], [-6.94, 4.71, 37.62], [-7.81, 0.8, 36.9], [-8.33, 3.53, 36.9], [-6.08, 4.75, 35.98], [-5.52, 2.06, 35.98], [-4.62, 3.62, 35.3], [-6.98, 0.79, 35.26], [-7.82, 2.37, 34.58], [-8.3, 5.06, 34.44], [-6.11, 0.89, 33.65], [-5.5, 3.65, 33.7], [-4.62, 5.16, 32.75], [-6.7, 2.51, 33.18], [-5.81, 4.71, 31.55], [-7.74, 2.54, 31.82]], "largest_force_eV_per_A": 0.072}, "notes_on_the_results": {"warnings": ["The joined cell has next to no gap in r²SCAN, so the offsets depend on how the states there are filled.", "The joined cell has rearranged, moving an atom of O in GeO₂ by 2.2 Å, and another search could end elsewhere.", "The crystals have begun to react or mix, and the values include that. These atoms have lost at least half of their shortest bonds to their own crystal, and are bonded to the other: 1 O of GeO₂ (from Ge to Ru) and 1 O of GeO₂ (from Ge to As)."]}, "run_times": ["structure search with the learned potential PET-MAD and D3 (168 atoms): 726 s on 16 vCPUs (AMD EPYC).", "r²SCAN+rVV10 potentials and edges of a bulk crystal in our DFT code, 2 runs (6 atoms): 4 to 9 s each on 16 vCPUs (AMD EPYC).", "HSE06 band edges of a bulk crystal in our DFT code, 2 runs (6 atoms): 5 to 8 s each on 16 vCPUs (AMD EPYC).", "r²SCAN+rVV10 relaxation of a slab in our DFT code, 3 runs (72 to 168 atoms): 96 to 1,051 s each on 16 vCPUs (AMD EPYC).", "r²SCAN+rVV10 single point of a slab in our DFT code, 3 runs (72 to 168 atoms): 60 to 404 s each on 16 vCPUs (AMD EPYC)."]}